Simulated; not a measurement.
{"series": "Wet etching by OH⁻, with 3 further water molecules: M(OH)₂(H₂O)–OSi(OH)₃", "what_changes": "the element M", "about": "These values are gathered from the members' own records, and the series may have further members that aren't given here. A pair of members is compared in the methods that have both. The methods disagree on it if two put it in opposite orders, each by more than any stated margin, and it's otherwise too close to tell if one is within that margin. Signs are counted likewise. A percentage is null where the mean size is within the margin. Agreement between methods doesn't show that they're right.", "quantities": [{"quantity": "the free-energy barrier at 25 °C, in kJ/mol, as the largest rise from the separate reactants, their complex or an intermediate", "methods_and_checks": ["Each cluster is a free molecule, whose name gives the bond that breaks after a dash, or as atoms 1 and 2 of its SMILES, and one step's rate isn't a film's etch rate. The functionals' values are def2-TZVPD single points by PySCF 2.15.1, in SMD water unless another continuum is named, on B3LYP-D4's structures, which a learned potential proposed, and with B3LYP-D4's vibrations. Any CCSD(T) is Psi4 1.11's DLPNO, with MP2's correction to the basis limit and ωB97M-V's solvation. The separate reactants are the cluster alone, and the etchant with its waters, each at 1 mol/L but for water, which is pure. Every method's barrier is along the path whose top is the lowest found by ωB97M-V, though it may start from a minimum beside that path, and every method's highest free energy is on that same path, which needn't be the lowest by the other methods. These calculations missed their check against measurements. ωB97M-V's barriers are 13 kJ/mol (17%) off on average for molecules in water, and order 49 of 53 clearly different pairs rightly, but its differences are about as far off as the measured ones are large. Against films' etch rates it's 27 kJ/mol (30%) off for Si, Ge and their compounds, and 44 (54%) too low for metals' oxides. It orders only 24 of 35 clear pairs of films rightly, and wrongly makes nitride faster than silica in dilute HF, and Ge slower than Si in H₂O₂.", "A metal starts with at most four neighbours here, fewer than it has in many solids, and so may react far more easily than its film. Its levels include its uptake of water, which is taken to be fast, so they aren't like for like with a nonmetal's. It can take up only the case's own few waters, which it shares with any second metal, so it may still have too few.", "Water's own path also runs in such a bath, so a barrier above water's doesn't mean that this etchant slows the step."], "members": [{"member": "Al(OH)₂(H₂O)–OSi(OH)₃", "note": "Hydrolysis.", "ωB97M-V": 52.4, "PBE0-D3(BJ)": 58.6, "r²SCAN-D4": 54.0, "LC-ωPBE-D3(BJ)": 54.0, "CCSD(T)": 54.0, "ωB97M-V in C-PCM": 52.4}, {"member": "Ga(OH)₂(H₂O)–OSi(OH)₃", "note": "Hydrolysis.", "ωB97M-V": 67.1, "PBE0-D3(BJ)": 61.1, "r²SCAN-D4": 49.2, "LC-ωPBE-D3(BJ)": 63.5, "ωB97M-V in C-PCM": 63.7}, {"member": "In(OH)₂(H₂O)–OSi(OH)₃", "note": "Hydrolysis.", "ωB97M-V": 24.5, "PBE0-D3(BJ)": 19.1, "r²SCAN-D4": 25.3, "LC-ωPBE-D3(BJ)": 20.3, "ωB97M-V in C-PCM": 25.2}, {"member": "Sc(OH)₂(H₂O)–OSi(OH)₃", "note": "Hydrolysis.", "ωB97M-V": 42.0, "PBE0-D3(BJ)": 41.0, "r²SCAN-D4": 36.9, "LC-ωPBE-D3(BJ)": 40.5, "ωB97M-V in C-PCM": 47.3}, {"member": "Y(OH)₂(H₂O)–OSi(OH)₃", "note": "Hydrolysis.", "ωB97M-V": 37.2, "PBE0-D3(BJ)": 24.5, "r²SCAN-D4": 27.6, "LC-ωPBE-D3(BJ)": 32.9, "ωB97M-V in C-PCM": 43.6}], "agreement": {"margin": 4.0, "all methods": {"on_each_member's_sign": {"agree": 5, "disagree": 0}, "on_each_pair's_order": {"agree": 7, "disagree": 1, "too_close_to_tell": 2}}, "PBE0-D3(BJ) against ωB97M-V": {"on_each_member's_sign": {"agree": 5, "disagree": 0}, "on_each_pair's_order": {"agree": 9, "disagree": 0, "too_close_to_tell": 1}, "mean_difference": -3.78, "mean_absolute_difference_as_percent_of_the_mean_size": 14.0, "mean_absolute_difference_in_changes_between_members_as_percent_of_their_mean_size": 42.6}, "r²SCAN-D4 against ωB97M-V": {"on_each_member's_sign": {"agree": 5, "disagree": 0}, "on_each_pair's_order": {"agree": 8, "disagree": 1, "too_close_to_tell": 1}, "mean_difference": -6.04, "mean_absolute_difference_as_percent_of_the_mean_size": 15.7, "mean_absolute_difference_in_changes_between_members_as_percent_of_their_mean_size": 49.2}, "LC-ωPBE-D3(BJ) against ωB97M-V": {"on_each_member's_sign": {"agree": 5, "disagree": 0}, "on_each_pair's_order": {"agree": 10, "disagree": 0}, "mean_difference": -2.4, "mean_absolute_difference_as_percent_of_the_mean_size": 6.8, "mean_absolute_difference_in_changes_between_members_as_percent_of_their_mean_size": 14.4}, "ωB97M-V in C-PCM against ωB97M-V": {"on_each_member's_sign": {"agree": 5, "disagree": 0}, "on_each_pair's_order": {"agree": 9, "disagree": 0, "too_close_to_tell": 1}, "mean_difference": 1.8, "mean_absolute_difference_as_percent_of_the_mean_size": 7.1, "mean_absolute_difference_in_changes_between_members_as_percent_of_their_mean_size": 24.8}}}, {"quantity": "the path's highest free energy above the separate reactants at 25 °C, in kJ/mol", "methods_and_checks": ["Each cluster is a free molecule, whose name gives the bond that breaks after a dash, or as atoms 1 and 2 of its SMILES, and one step's rate isn't a film's etch rate. The functionals' values are def2-TZVPD single points by PySCF 2.15.1, in SMD water unless another continuum is named, on B3LYP-D4's structures, which a learned potential proposed, and with B3LYP-D4's vibrations. Any CCSD(T) is Psi4 1.11's DLPNO, with MP2's correction to the basis limit and ωB97M-V's solvation. The separate reactants are the cluster alone, and the etchant with its waters, each at 1 mol/L but for water, which is pure. Every method's barrier is along the path whose top is the lowest found by ωB97M-V, though it may start from a minimum beside that path, and every method's highest free energy is on that same path, which needn't be the lowest by the other methods. These calculations missed their check against measurements. ωB97M-V's barriers are 13 kJ/mol (17%) off on average for molecules in water, and order 49 of 53 clearly different pairs rightly, but its differences are about as far off as the measured ones are large. Against films' etch rates it's 27 kJ/mol (30%) off for Si, Ge and their compounds, and 44 (54%) too low for metals' oxides. It orders only 24 of 35 clear pairs of films rightly, and wrongly makes nitride faster than silica in dilute HF, and Ge slower than Si in H₂O₂.", "A metal starts with at most four neighbours here, fewer than it has in many solids, and so may react far more easily than its film. Its levels include its uptake of water, which is taken to be fast, so they aren't like for like with a nonmetal's. It can take up only the case's own few waters, which it shares with any second metal, so it may still have too few.", "Water's own path also runs in such a bath, so a barrier above water's doesn't mean that this etchant slows the step."], "members": [{"member": "Al(OH)₂(H₂O)–OSi(OH)₃", "ωB97M-V": -21.9, "PBE0-D3(BJ)": -15.8, "r²SCAN-D4": -25.9, "LC-ωPBE-D3(BJ)": -13.1, "CCSD(T)": -17.0, "ωB97M-V in C-PCM": -37.7}, {"member": "Ga(OH)₂(H₂O)–OSi(OH)₃", "ωB97M-V": -4.6, "PBE0-D3(BJ)": -10.2, "r²SCAN-D4": -28.6, "LC-ωPBE-D3(BJ)": -0.6, "ωB97M-V in C-PCM": -23.7}, {"member": "In(OH)₂(H₂O)–OSi(OH)₃", "ωB97M-V": -34.6, "PBE0-D3(BJ)": -35.8, "r²SCAN-D4": -44.1, "LC-ωPBE-D3(BJ)": -28.7, "ωB97M-V in C-PCM": -57.1}, {"member": "Sc(OH)₂(H₂O)–OSi(OH)₃", "ωB97M-V": -24.5, "PBE0-D3(BJ)": -21.6, "r²SCAN-D4": -34.4, "LC-ωPBE-D3(BJ)": -17.5, "ωB97M-V in C-PCM": -42.7}, {"member": "Y(OH)₂(H₂O)–OSi(OH)₃", "ωB97M-V": -22.4, "PBE0-D3(BJ)": -22.9, "r²SCAN-D4": -32.9, "LC-ωPBE-D3(BJ)": -16.4, "ωB97M-V in C-PCM": -64.5}], "agreement": {"margin": 4.0, "all methods": {"on_each_member's_sign": {"agree": 4, "disagree": 0, "too_close_to_tell": 1}, "on_each_pair's_order": {"agree": 5, "disagree": 1, "too_close_to_tell": 4}}, "PBE0-D3(BJ) against ωB97M-V": {"on_each_member's_sign": {"agree": 5, "disagree": 0}, "on_each_pair's_order": {"agree": 7, "disagree": 0, "too_close_to_tell": 3}, "mean_difference": 0.34, "mean_absolute_difference_as_percent_of_the_mean_size": 15.1, "mean_absolute_difference_in_changes_between_members_as_percent_of_their_mean_size": 43.9}, "r²SCAN-D4 against ωB97M-V": {"on_each_member's_sign": {"agree": 5, "disagree": 0}, "on_each_pair's_order": {"agree": 6, "disagree": 0, "too_close_to_tell": 4}, "mean_difference": -11.6, "mean_absolute_difference_as_percent_of_the_mean_size": 53.6, "mean_absolute_difference_in_changes_between_members_as_percent_of_their_mean_size": 65.5}, "LC-ωPBE-D3(BJ) against ωB97M-V": {"on_each_member's_sign": {"agree": 4, "disagree": 0, "too_close_to_tell": 1}, "on_each_pair's_order": {"agree": 7, "disagree": 0, "too_close_to_tell": 3}, "mean_difference": 6.34, "mean_absolute_difference_as_percent_of_the_mean_size": 29.4, "mean_absolute_difference_in_changes_between_members_as_percent_of_their_mean_size": 17.1}, "ωB97M-V in C-PCM against ωB97M-V": {"on_each_member's_sign": {"agree": 5, "disagree": 0}, "on_each_pair's_order": {"agree": 6, "disagree": 1, "too_close_to_tell": 3}, "mean_difference": -23.5, "mean_absolute_difference_as_percent_of_the_mean_size": 109.0, "mean_absolute_difference_in_changes_between_members_as_percent_of_their_mean_size": 90.9}}}]}